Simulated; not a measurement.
{"formula": "La8RhPd2", "space_group": "C2/m", "property": "plasma frequency and Fermi velocity", "method": {"name": "r²SCAN", "program": "The DFT code and BoltzTraP2 26.3.1", "known_error": "In our tests on 28 metals, its plasma frequencies missed the measured ones by 13% in the median and were mostly too high, most of all in the magnets Fe and FeSn, at 1.7 and 2.6 times the measured."}, "notes": ["BoltzTraP2 interpolated the bands from 3692 irreducible k-points. The sums over the Fermi surface are at 300 K, without spin–orbit coupling. The plasma frequency is Drude's, unscreened. All electrons are taken to have one mean free path λ, which isn't calculated. Correlations that make electrons heavier are left out.", "These are the figures of the magnetic order that is given, and can change much with that order.", "The remaining notes are on the crystal's structure and ground state.", "r²SCAN can give a metal moments that are too large, or that the real one lacks, and can choose the wrong order."], "caution": "The crystal's structure or ground state is in some doubt; see the notes after the results.", "structure": {"cell": {"a": 19.169, "b": 4.015, "c": 9.339, "beta": 94.22}, "sites": [["La", "4i", 0.0946, 0, 0.5351], ["La", "4i", 0.1571, 0, 0.9799], ["La", "4i", 0.2786, 0, 0.6652], ["La", "4i", 0.4907, 0, 0.793], ["Rh", "2a", 0, 0, 0], ["Pd", "4i", 0.3313, 0, 0.2605]], "relaxed_in": "r²SCAN", "starting_structure": "a guess, made by putting other elements into a known structure and scaling its cell"}, "values": {"plasma_frequency_eV": 2.08, "rms_fermi_velocity_1e5_m_per_s": 2.43, "resistivity_times_mean_free_path_1e-16_ohm_m2": 29.7, "lowest_plasma_frequency_eV": 1.77, "highest_plasma_frequency_eV": 2.35, "resistivity_times_mean_free_path_along_best_axis_1e-16_ohm_m2": 24.4, "resistivity_times_mean_free_path_along_worst_axis_1e-16_ohm_m2": 39.3, "spin_polarisation_of_current_percent": 13}, "ground_state": {"method": "r²SCAN", "program": "dft", "energy_above_hull_meV_per_atom": 36, "magnetic_order": "ferromagnetic", "kind_of_order_is_decided_in_this_method": false}, "notes_on_the_results": {"notes": ["The plasma frequency is 2.35 eV along b, 2.09 at 3° from a and 1.77 at 3° from the normal to the ab plane, with a root mean square of 2.08.", "The resistivity times λ is 24.4 × 10⁻¹⁶ Ω m² along b, 29.1 at 9° from a and 39.3 at 9° from the normal to the ab plane, with a harmonic mean of 29.7.", "The mean plasma frequency is 1.56 eV for the majority spin and 1.38 eV for the minority spin, which add in squares. In these sums the two spins have 0.46 and 0.46 states per eV and atom, with root-mean-square velocities of 2.57 and 2.27 × 10⁵ m/s. With one relaxation time, the current's spin polarisation is 13%, in favour of the majority spin.", "The remaining notes are on the crystal's structure and ground state.", "The magnetic order is undecided, since the lowest states are too close to rank with confidence."]}, "run_times": {"this_property": ["r²SCAN single point with band energies, 17 runs (11 atoms, 270 k-points, spin-polarised): from 74 s (bands at 69 k-points) to 2.3 min (bands at 528 k-points) on 16 vCPUs (AMD EPYC), summing to 32 min.", "BoltzTraP2, band interpolation and Boltzmann transport, 4 runs (11 atoms): from 4 s (17 bands, 69 irreducible k-points) to 12 s (18 bands, 1,278 irreducible k-points) on 4 vCPUs (AMD EPYC), summing to 27 s.", "BoltzTraP2, band interpolation and Boltzmann transport (11 atoms, 18 bands, 3,692 irreducible k-points): 43 s on 32 vCPUs (AMD EPYC).", "Together these used 9.0 vCPU-hours."]}}